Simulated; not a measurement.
{"formula": "MnP3", "space_group": "Pnma", "property": "plasma frequency and Fermi velocity", "method": {"name": "r²SCAN", "program": "The DFT code and BoltzTraP2 26.3.1", "known_error": "In our tests on 28 metals, its plasma frequencies missed the measured ones by 13% in the median and were mostly too high, most of all in the magnets Fe and FeSn, at 1.7 and 2.6 times the measured."}, "notes": ["BoltzTraP2 interpolated the bands from 1725 irreducible k-points. The sums over the Fermi surface are at 300 K, without spin–orbit coupling. The plasma frequency is Drude's, unscreened. All electrons are taken to have one mean free path λ, which isn't calculated. Correlations that make electrons heavier are left out.", "These are the figures of the magnetic order that is given, and can change much with that order.", "The remaining notes are on the crystal's structure and ground state.", "r²SCAN can give a metal moments that are too large, or that the real one lacks, and can choose the wrong order."], "caution": "The crystal's structure or ground state is in some doubt; see the notes after the results.", "values": {"plasma_frequency_eV": 2.46, "rms_fermi_velocity_1e5_m_per_s": 2.77, "resistivity_times_mean_free_path_1e-16_ohm_m2": 25.7, "lowest_plasma_frequency_eV": 1.42, "highest_plasma_frequency_eV": 3.57, "resistivity_times_mean_free_path_along_best_axis_1e-16_ohm_m2": 13.1, "resistivity_times_mean_free_path_along_worst_axis_1e-16_ohm_m2": 68.9}, "structure": {"cell": {"a": 14.924, "b": 3.228, "c": 4.881}, "sites": [["Mn", "4c", 0.1516, 0.25, 0.1592], ["P", "4c", 0.0145, 0.25, 0.348], ["P", "4c", 0.2946, 0.25, 0.9728], ["P", "4c", 0.3799, 0.25, 0.3457]], "relaxed_in": "r²SCAN", "starting_structure": "a guess, made by putting other elements into another crystal's structure, and relaxing or resizing it with learned potentials"}, "ground_state": {"method": "r²SCAN", "program": "dft", "energy_above_hull_meV_per_atom": 34, "magnetic_order": "antiferromagnetic"}, "notes_on_the_results": {"notes": ["The plasma frequency is 3.57 eV along b, 1.84 along c and 1.42 along a, with a root mean square of 2.46. On their own k-mesh, these sums have 0.44 states per eV and atom at the Fermi level.", "The resistivity times λ is 13.1 × 10⁻¹⁶ Ω m² along b, 38.8 along c and 68.9 along a, with a harmonic mean of 25.7.", "The remaining notes are on the crystal's structure and ground state.", "Learned potentials relaxed some other structures of this formula and put them higher, and DFT didn't calculate them, so one may still be lower."]}, "run_times": {"this_property": ["r²SCAN single point with band energies, 9 runs (16 atoms, 390 k-points, spin-polarised): from 30 s (bands at 242 k-points) to 61 s (bands at 638 k-points) on 16 vCPUs (AMD EPYC), summing to 6.3 min.", "BoltzTraP2, band interpolation and Boltzmann transport, 4 runs (16 atoms, 16 bands): from 5 s (90 irreducible k-points) to 21 s (1,725 irreducible k-points) on 4 vCPUs (AMD EPYC), summing to 41 s.", "Together these used 1.7 vCPU-hours."]}}